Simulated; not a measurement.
{"series": "Ordered monolayers: R = octadecyl; bare Ta(110); 4.35 molecules per nm²", "what_changes": "the head", "about": "These values are gathered from the members' own records, and the series may have further members that aren't given here. A pair of members is compared in the methods that have both. The methods disagree on it if two put it in opposite orders, each by more than any stated margin, and it's otherwise too close to tell if one is within that margin. Signs are counted likewise. A percentage is null where the mean size is within the margin. Agreement between methods doesn't show that they're right.", "quantities": [{"quantity": "the energy of the equation, per molecule, in eV", "methods_and_checks": ["Plane-wave PAW DFT in VASP 6.6.1, at 0 K with no vibrations. rev-vdW-DF2 relaxed the structures, and r²SCAN+rVV10, optB88-vdW and BEEF-vdW are single points on those. These calculations missed our marks against measured monolayers, as their changes of work function are off by 69 to 87%, mostly too negative, and their energies are unchecked. A second, harder search of 55 random layers found a packing over 0.1 eV lower for 3 of them, by up to 0.3 eV (16%). It moved their changes of work function, which depend strongly on the packing, by about 0.14 eV (12%) on average, and by up to 1.6 eV."], "members": [{"member": "R–COOH → RCOO* + ½ H₂", "note": "A carboxylate has bent over, and binds through its carbon too, with two single C–O bonds. Its dipole is unlike the upright form's.", "rev-vdW-DF2": -4.74, "r²SCAN+rVV10": -5.11, "optB88-vdW": -5.34, "BEEF-vdW": -4.09}, {"member": "R–C≡CH → RCC* + ½ H₂", "rev-vdW-DF2": -5.39, "r²SCAN+rVV10": -5.78, "optB88-vdW": -5.83, "BEEF-vdW": -4.86}, {"member": "R–NH₂ → RNH₂*", "rev-vdW-DF2": -2.35, "r²SCAN+rVV10": -2.4, "optB88-vdW": -2.95, "BEEF-vdW": -2.03}, {"member": "R–OH → RO* + ½ H₂", "rev-vdW-DF2": -3.6, "r²SCAN+rVV10": -3.77, "optB88-vdW": -4.22, "BEEF-vdW": -3.19}, {"member": "R–PO(OH)₂ → RPO₃* + H₂", "rev-vdW-DF2": -5.22, "r²SCAN+rVV10": -5.52, "optB88-vdW": -6.0, "BEEF-vdW": -4.82}, {"member": "R–PO(OH)₂ → RPO₃H* + ½ H₂", "rev-vdW-DF2": -4.47, "r²SCAN+rVV10": -4.68, "optB88-vdW": -5.25, "BEEF-vdW": -3.9}, {"member": "R–SH → RS* + ½ H₂", "rev-vdW-DF2": -4.21, "r²SCAN+rVV10": -4.5, "optB88-vdW": -4.72, "BEEF-vdW": -3.74}, {"member": "R–SO₃H → RSO₃* + ½ H₂", "rev-vdW-DF2": -3.91, "r²SCAN+rVV10": -4.14, "optB88-vdW": -4.63, "BEEF-vdW": -3.45}], "agreement": {"margin": 0.1, "all methods": {"on_each_member's_sign": {"agree": 8, "disagree": 0}, "on_each_pair's_order": {"agree": 25, "disagree": 1, "too_close_to_tell": 2}}, "r²SCAN+rVV10 against rev-vdW-DF2": {"on_each_member's_sign": {"agree": 8, "disagree": 0}, "on_each_pair's_order": {"agree": 28, "disagree": 0}, "mean_difference": -0.251, "mean_absolute_difference_as_percent_of_the_mean_size": 5.9, "mean_absolute_difference_in_changes_between_members_as_percent_of_their_mean_size": 11.5}, "optB88-vdW against rev-vdW-DF2": {"on_each_member's_sign": {"agree": 8, "disagree": 0}, "on_each_pair's_order": {"agree": 25, "disagree": 1, "too_close_to_tell": 2}, "mean_difference": -0.631, "mean_absolute_difference_as_percent_of_the_mean_size": 14.9, "mean_absolute_difference_in_changes_between_members_as_percent_of_their_mean_size": 12.8}, "BEEF-vdW against rev-vdW-DF2": {"on_each_member's_sign": {"agree": 8, "disagree": 0}, "on_each_pair's_order": {"agree": 27, "disagree": 0, "too_close_to_tell": 1}, "mean_difference": 0.476, "mean_absolute_difference_as_percent_of_the_mean_size": 11.2, "mean_absolute_difference_in_changes_between_members_as_percent_of_their_mean_size": 11.0}}}, {"quantity": "the change of work function, in eV", "methods_and_checks": ["Plane-wave PAW DFT in VASP 6.6.1, at 0 K with no vibrations. rev-vdW-DF2 relaxed the structures, and r²SCAN+rVV10, optB88-vdW and BEEF-vdW are single points on those. These calculations missed our marks against measured monolayers, as their changes of work function are off by 69 to 87%, mostly too negative, and their energies are unchecked. A second, harder search of 55 random layers found a packing over 0.1 eV lower for 3 of them, by up to 0.3 eV (16%). It moved their changes of work function, which depend strongly on the packing, by about 0.14 eV (12%) on average, and by up to 1.6 eV."], "members": [{"member": "R–COOH → RCOO* + ½ H₂", "note": "A carboxylate has bent over, and binds through its carbon too, with two single C–O bonds. Its dipole is unlike the upright form's.", "rev-vdW-DF2": -1.6, "r²SCAN+rVV10": -1.78, "optB88-vdW": -1.52, "BEEF-vdW": -1.51}, {"member": "R–C≡CH → RCC* + ½ H₂", "rev-vdW-DF2": -1.0, "r²SCAN+rVV10": -1.12, "optB88-vdW": -0.95, "BEEF-vdW": -0.91}, {"member": "R–NH₂ → RNH₂*", "rev-vdW-DF2": -2.78, "r²SCAN+rVV10": -2.99, "optB88-vdW": -2.79, "BEEF-vdW": -2.77}, {"member": "R–OH → RO* + ½ H₂", "rev-vdW-DF2": -2.39, "r²SCAN+rVV10": -2.54, "optB88-vdW": -2.37, "BEEF-vdW": -2.34}, {"member": "R–PO(OH)₂ → RPO₃* + H₂", "rev-vdW-DF2": -2.15, "r²SCAN+rVV10": -2.34, "optB88-vdW": -2.08, "BEEF-vdW": -2.04}, {"member": "R–PO(OH)₂ → RPO₃H* + ½ H₂", "rev-vdW-DF2": -2.46, "r²SCAN+rVV10": -2.67, "optB88-vdW": -2.43, "BEEF-vdW": -2.39}, {"member": "R–SH → RS* + ½ H₂", "rev-vdW-DF2": -2.43, "r²SCAN+rVV10": -2.59, "optB88-vdW": -2.38, "BEEF-vdW": -2.35}, {"member": "R–SO₃H → RSO₃* + ½ H₂", "rev-vdW-DF2": -3.44, "r²SCAN+rVV10": -3.69, "optB88-vdW": -3.36, "BEEF-vdW": -3.25}], "agreement": {"margin": 0.3, "all methods": {"on_each_member's_sign": {"agree": 8, "disagree": 0}, "on_each_pair's_order": {"agree": 23, "disagree": 0, "too_close_to_tell": 5}}, "r²SCAN+rVV10 against rev-vdW-DF2": {"on_each_member's_sign": {"agree": 8, "disagree": 0}, "on_each_pair's_order": {"agree": 23, "disagree": 0, "too_close_to_tell": 5}, "mean_difference": -0.184, "mean_absolute_difference_as_percent_of_the_mean_size": 8.1, "mean_absolute_difference_in_changes_between_members_as_percent_of_their_mean_size": 5.7}, "optB88-vdW against rev-vdW-DF2": {"on_each_member's_sign": {"agree": 8, "disagree": 0}, "on_each_pair's_order": {"agree": 23, "disagree": 0, "too_close_to_tell": 5}, "mean_difference": 0.0462, "mean_absolute_difference_as_percent_of_the_mean_size": 2.1, "mean_absolute_difference_in_changes_between_members_as_percent_of_their_mean_size": 4.4}, "BEEF-vdW against rev-vdW-DF2": {"on_each_member's_sign": {"agree": 8, "disagree": 0}, "on_each_pair's_order": {"agree": 23, "disagree": 0, "too_close_to_tell": 5}, "mean_difference": 0.0862, "mean_absolute_difference_as_percent_of_the_mean_size": 3.8, "mean_absolute_difference_in_changes_between_members_as_percent_of_their_mean_size": 6.8}}}]}